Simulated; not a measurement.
{"formula": "Ba4In2Se2S5", "space_group": "P4/mbm", "property": "Bader charges", "method": {"name": "r²SCAN+rVV10, with Bader's analysis of the density", "program": "our DFT code", "known_error": "In our tests on over 100 crystals, our DFT code's and VASP's mean charges of an element differed by 0.01 e in the median, and by about 0.3 e at most, in perchlorates, where our DFT code's match a calculation with all the electrons."}, "notes": ["Sites are numbered by element in the order of the structure's list, and are given only where an element's atoms differ by 0.05 e or more.", "A Bader charge is not an oxidation state: in a salt it's usually smaller, and in an alloy it also counts how the atoms share the space.", "Our own script averages the atoms' charges, and gives any maximum of the density on a bond between two like atoms of a non-metal or metalloid to those atoms.", "The remaining notes are on the crystal's structure and ground state.", "The gap in r²SCAN+rVV10 is typically 20 to 30% too narrow, by our tests."], "structure": {"cell": {"a": 8.26, "c": 10.847}, "sites": [["Ba", "4e", 0, 0, 0.2905], ["Ba", "4g", 0.1566, 0.6566, 0], ["In", "4f", 0, 0.5, 0.3464], ["Se", "4h", 0.1738, 0.6738, 0.5], ["S", "2a", 0, 0, 0], ["S", "8k", 0.3416, 0.8416, 0.2006]], "relaxed_in": "r²SCAN+rVV10", "starting_structure": "a guess, made by putting other elements into another crystal's structure, and relaxing or resizing it with learned potentials"}, "values": {"mean_charges_e": {"Ba": 1.48, "In": 1.2, "Se": -0.99, "S": -1.27}, "charges_of_unlike_sites_e": {"Ba1": 1.5, "Ba2": 1.45, "S1": -1.38, "S2": -1.24}, "mean_basin_volumes_Å3": {"Ba": 26.6, "In": 18.7, "Se": 37.4, "S": 30.3}}, "ground_state": {"method": "r²SCAN+rVV10", "program": "our DFT code", "energy_above_hull_meV_per_atom": 0, "magnetic_order": "none"}, "run_times": {"this_property": ["Our DFT code, r²SCAN+rVV10 single point with Bader charges (26 atoms, 64 k-points): 20 s on 16 vCPUs (AMD EPYC)."]}}